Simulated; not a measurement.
{"material": "Pnnm Pd₂B(010) on Immm CsO(011)", "family": "metals on semiconductors and insulators", "design": {"substrate": "CsO", "film": "Pd2B", "fit": 1}, "method": "One abrupt interface between two stoichiometric slabs in vacuum, at 0 K, with the film strained to the substrate. Indices are on the axes of each space group's standard setting. Each crystal was relaxed beforehand in r²SCAN+rVV10 in VASP. The learned potential PET-MAD ranked its faces and endings, and with D3 chose the arrangement, and but for magnetic metals and some other magnets set the film's thinning and inner displacements and each slab's far face, which DFT holds as they are. r²SCAN+rVV10 in our DFT code (PAW, 480 eV, dipole correction) relaxed up to 6 Å on each side of the interface, and the same atoms of each slab alone, for up to three pairs of endings. The values are those of the pair with the highest work of separation less the cost of its two cuts, which is the potential's less what the bare slabs gain in DFT. Band edges are those of the unstrained bulk crystals in HSE06, plus any spin–orbit shift from r²SCAN in VASP, lined up by the atoms' potentials in each slab's middle, and followed to the interface along any field there.", "check_against_measurements": {"summary": "The barriers were compared with published measurements on 249 pairs, whatever face was measured and with a pair's two barriers related by its measured gap, and were 0.45 eV off for electrons and 0.53 for holes (root mean square), with the largest misses on wide gaps. Their differences between two substrates under one metal beat predicting none, though for electrons only narrowly without the gaps of over 5 eV, but those between two metals on one substrate didn't: they were 0.44 eV off against 0.38, though 70% of those measured at 0.2 eV or more had the right sign. The works were compared with those of 62 pairs, mostly from liquid drops on ceramics or glass and then raised by 28% (the median by which the solid metals' calculated surface energies exceed their liquids' measured surface tensions), and were 0.76 J/m² too high on average, most of all on nitrides, SiC and diamond, and their differences were worse than predicting none (1.04 against 0.54 J/m²). The dipole is unchecked. Where two metals' barriers were calculated to differ by 0.65 eV or more, the measured difference was typically a third of that, so a ranking of metals is the calculation's, and may not hold in real contacts. The 25 electron barriers that were calculated at 0.6 eV or less, with 1.5 eV or more for holes, were 0.5 eV too low on average. About a fifth of the library was added after this comparison: most of its magnets, ordered alloys and semimetals, every crystal of over 24 atoms, and those with Pr, Nd or a noble gas. Eleven electron barriers with those metals, seven of them Cr's, were then 0.77 eV off, or 0.43 without Cr on BN, which was 2.2 eV too low. Three more were stopped unfinished.", "properties": {"electron barrier": {"bar": "missed, with an error in a change of substrate of 0.63 eV, against a bar of 0.40 and 1.31 for predicting no change", "least_change_taken_as_resolved": "0.65 eV"}, "hole barrier": {"bar": "missed, with an error in a change of substrate of 0.80 eV, against a bar of 0.40 and 1.71 for predicting no change", "least_change_taken_as_resolved": "0.8 eV"}}, "failed": {"a barrier's change between two metals on one substrate": "an error of 0.44 eV, against a bar of 0.40 and 0.38 for predicting no change", "work of separation": "an error in a change of 1.04 J/m², against a bar of 0.45 and 0.54 for predicting no change"}}, "known_limit": "Against measurements of liquid metals on crystals with a gap, this method's works of separation did worse than predicting no change. They are those of ideal, clean faces, and can be many times the measured ones, above all on diamond, SiC and nitrides. Our DFT code often warns that a k-mesh, which is shifted off Γ, lacks the crystal's symmetry. For 107 bulk crystals with that warning, the HSE06 gaps were within 0.1 eV of VASP's. Its effect on the slabs is untested.", "warnings": ["Nothing tests how far the two crystals would react in time, or whether this interface could be grown. Other faces, endings or oxygen contents can give very different values."], "substrate": {"formula": "CsO", "space_group": "Immm", "lattice_lengths_A": [4.281, 6.384, 7.485], "face": "(011)", "cells_in_the_ending": 1, "outer_planes_before_relaxing": "Cs, O at 0.6 Å, O at 1.8 Å, Cs at 2.4 Å", "on_the_relaxed_bare_face": "each element's outermost atom lies at a depth of 0.0 Å for Cs and 0.7 Å for O", "hse06_gap_eV": 3.23, "r2scan_rvv10_gap_without_spin_orbit_coupling_eV": 2.08, "spin_orbit_coupling_included": true, "bare_ionisation_energy_eV": 2.47, "bare_electron_affinity_eV": -0.76}, "film": {"formula": "Pd2B", "space_group": "Pnnm", "lattice_lengths_A": [4.702, 5.133, 3.137], "face": "(010)", "cells_in_the_ending": 1, "outer_planes_before_relaxing": "Pd, B at 0.8 Å, Pd at 1.6 Å, Pd at 2.6 Å", "on_the_relaxed_bare_face": "each element's outermost atom lies at a depth of 0.0 Å for Pd and 0.5 Å for B", "note": "The lattice lengths are the unstrained crystal's, and the bare levels the strained film's.", "bare_work_function_eV": 4.7}, "fit": "4 cells of Pd₂B(010) on 3 of CsO(011), with [10-2] along [31-1], in 63.2 Å² and 108 atoms; the film is strained by +4.6% and +2.4% in the plane and −5.2% along its normal", "values": {"electron_barrier_eV": 2.33, "hole_barrier_eV": 0.9, "work_of_separation_J_per_m2": 0.68, "shortest_distance_across_A": 2.37, "interface_dipole_eV": 3.13}, "standard_errors": {}, "definitions": {"electron_barrier_eV": "The substrate's conduction edge less the Fermi level.", "hole_barrier_eV": "The Fermi level less the substrate's valence edge.", "work_of_separation_J_per_m2": "The energy to part the interface into two relaxed slabs, with the film still strained.", "shortest_distance_across_A": "The shortest distance between an atom of the substrate and one of the film.", "interface_dipole_eV": "How far joining raises the film's levels against the substrate's, from where a common vacuum level puts them."}, "search": ["the learned potential PET-MAD, with D3's dispersion, relaxed 32 placings, and has a work of separation of 0.73 J/m² for this one", "CsO ends, before relaxing and in one cell of its face, in Cs, O at 0.6 Å, O at 1.8 Å, Cs at 2.4 Å", "Pd₂B ends, before relaxing and in one cell of its face, in Pd, B at 0.8 Å, Pd at 1.6 Å, Pd at 2.6 Å"], "other_endings": [], "bonding": "shortest distance across 2.37 Å (Pd–O, the film's atom first); contacts within 1.17 times their covalent radii and 0.7 Å of both atoms' shortest: Pd–O 3.2 per nm² at 2.37–2.40 Å, Pd–Cs 9.5 per nm² at 3.14–3.81 Å, B–Cs 6.3 per nm² at 3.28–3.81 Å", "structure": {"cell_A": [[-6.421, -4.919, 0.0], [6.421, -4.919, 0.0], [0.0, 0.0, 43.2]], "symbols": "Cs O O Cs Cs O O Cs Cs O O Cs Cs O O Cs Cs O O Cs Cs O O Cs Cs O O Cs Cs O O Cs Cs O O Cs Cs O O Cs Cs O O Cs Cs O O Cs Pd B Pd Pd B Pd Pd B Pd Pd B Pd Pd B Pd Pd B Pd Pd B Pd Pd B Pd Pd B Pd Pd B Pd Pd B Pd Pd B Pd Pd B Pd Pd B Pd Pd B Pd Pd B Pd Pd B Pd Pd B Pd Pd B Pd Pd B Pd", "substrate_atoms": 48, "positions_from_the_learned_potential_A": [[-2.16, -3.34, 6.54], [4.26, -5.18, 7.26], [-0.02, -4.17, 8.38], [-0.01, -1.16, 9.02], [-0.0, -4.02, 11.49], [0.0, -1.01, 12.12], [-0.0, -0.03, 13.27], [-2.14, -1.94, 13.9], [-2.14, -4.8, 16.34], [-2.14, -1.78, 16.98], [4.28, -5.73, 18.12], [0.0, -2.71, 18.76], [4.28, -5.59, 21.35], [-0.05, -2.52, 22.07], [-0.02, -1.48, 23.14], [-2.13, -3.74, 23.7], [2.12, -3.34, 6.54], [-4.3, -5.18, 7.26], [4.26, -4.17, 8.38], [-2.15, -6.08, 9.02], [4.28, -4.02, 11.49], [-2.14, -5.93, 12.12], [-2.14, -4.95, 13.27], [2.14, -1.94, 13.9], [2.14, -4.8, 16.34], [2.14, -1.78, 16.98], [-4.28, -5.73, 18.12], [-2.14, -7.63, 18.76], [-4.36, -5.53, 21.26], [-2.13, -7.43, 21.61], [-2.12, -6.44, 22.71], [2.23, -3.38, 23.61], [-0.02, -8.26, 6.54], [-0.02, -5.18, 7.26], [-4.3, -4.17, 8.38], [2.13, -6.08, 9.02], [-4.28, -4.02, 11.49], [2.14, -5.93, 12.12], [2.14, -4.95, 13.27], [0.0, -6.86, 13.9], [0.0, -9.72, 16.34], [0.0, -6.7, 16.98], [0.0, -5.73, 18.12], [2.14, -7.63, 18.76], [0.1, -5.53, 21.26], [2.2, -7.44, 22.08], [2.17, -6.4, 23.14], [-0.06, -8.34, 23.61], [-3.83, -4.13, 36.66], [0.99, -5.32, 36.1], [2.59, -6.54, 35.44], [0.99, -8.98, 34.35], [2.59, -7.75, 33.69], [0.99, -6.57, 32.95], [-3.83, -4.1, 31.98], [0.99, -5.29, 31.25], [2.61, -6.5, 30.55], [1.01, -8.92, 29.56], [2.61, -7.71, 28.82], [1.04, -6.5, 28.17], [-3.89, -3.86, 27.01], [1.01, -5.26, 26.42], [2.53, -6.3, 25.48], [-0.62, -9.05, 36.66], [-2.22, -5.32, 36.1], [-0.62, -6.54, 35.44], [4.2, -4.06, 34.35], [-0.62, -7.75, 33.69], [-2.22, -6.57, 32.95], [-0.62, -9.02, 31.98], [-2.22, -5.29, 31.25], [-0.6, -6.51, 30.59], [4.2, -4.06, 29.55], [-0.59, -7.75, 28.83], [-2.21, -6.51, 28.32], [-0.67, -9.03, 27.13], [-2.22, -5.11, 26.71], [-0.69, -6.38, 26.06], [-0.62, -4.13, 36.66], [4.2, -5.32, 36.1], [-0.62, -1.62, 35.44], [-2.22, -4.06, 34.35], [-0.62, -2.83, 33.69], [4.2, -6.57, 32.95], [-0.62, -4.1, 31.98], [4.2, -5.29, 31.25], [-0.63, -1.58, 30.56], [-2.23, -3.99, 29.54], [-0.63, -2.81, 28.83], [4.21, -6.56, 28.0], [-0.53, -3.88, 27.02], [4.21, -5.35, 26.25], [-0.51, -1.38, 25.51], [2.59, -4.13, 36.66], [-5.43, -5.32, 36.1], [-3.83, -6.54, 35.44], [0.99, -4.06, 34.35], [2.59, -2.83, 33.69], [0.99, -1.65, 32.95], [2.59, -4.1, 31.98], [-5.43, -5.29, 31.25], [-3.84, -6.51, 30.58], [0.98, -4.01, 29.56], [2.57, -2.83, 28.82], [0.93, -1.58, 28.19], [2.64, -4.13, 27.12], [-5.45, -5.23, 26.46], [-3.76, -6.38, 26.1]], "relaxed_positions_A": [[-2.16, -3.34, 6.54], [4.26, -5.18, 7.26], [-0.02, -4.17, 8.38], [-0.01, -1.16, 9.02], [0.0, -4.02, 11.49], [0.0, -1.01, 12.12], [0.0, -0.03, 13.27], [-2.14, -1.94, 13.9], [-2.14, -4.8, 16.34], [-2.14, -1.78, 16.98], [4.28, -5.73, 18.12], [0.0, -2.71, 18.76], [4.27, -5.61, 21.33], [-0.06, -2.53, 22.09], [-0.05, -1.51, 23.16], [-2.15, -3.76, 23.65], [2.12, -3.34, 6.54], [-4.3, -5.18, 7.26], [4.26, -4.17, 8.38], [-2.15, -6.08, 9.02], [4.28, -4.02, 11.49], [-2.14, -5.93, 12.12], [-2.14, -4.95, 13.27], [2.14, -1.94, 13.9], [2.14, -4.8, 16.34], [2.14, -1.78, 16.98], [-4.28, -5.73, 18.12], [-2.14, -7.63, 18.76], [-4.39, -5.53, 21.24], [-2.15, -7.44, 21.6], [-2.15, -6.43, 22.67], [2.23, -3.41, 23.59], [-0.02, -8.26, 6.54], [-0.02, -5.18, 7.26], [-4.3, -4.17, 8.38], [2.13, -6.08, 9.02], [-4.28, -4.02, 11.49], [2.14, -5.93, 12.12], [2.14, -4.95, 13.27], [0.0, -6.86, 13.9], [0.0, -9.72, 16.34], [0.0, -6.7, 16.98], [0.0, -5.73, 18.12], [2.14, -7.63, 18.76], [0.1, -5.53, 21.24], [2.18, -7.46, 22.09], [2.16, -6.42, 23.16], [-0.1, -8.34, 23.59], [-3.82, -4.11, 36.67], [1.0, -5.3, 36.12], [2.6, -6.52, 35.45], [1.0, -8.96, 34.36], [2.6, -7.73, 33.71], [1.0, -6.55, 32.96], [-3.82, -4.08, 31.99], [1.0, -5.27, 31.26], [2.62, -6.48, 30.54], [1.02, -8.92, 29.56], [2.62, -7.71, 28.82], [1.05, -6.52, 28.13], [-3.87, -3.94, 27.04], [1.01, -5.25, 26.4], [2.54, -6.31, 25.49], [-0.61, -9.03, 36.67], [-2.21, -5.3, 36.12], [-0.61, -6.52, 35.45], [4.21, -4.04, 34.36], [-0.61, -7.73, 33.71], [-2.21, -6.55, 32.96], [-0.61, -8.99, 31.99], [-2.21, -5.27, 31.26], [-0.59, -6.49, 30.58], [4.21, -4.04, 29.57], [-0.58, -7.74, 28.83], [-2.21, -6.51, 28.3], [-0.65, -9.05, 27.14], [-2.21, -5.18, 26.62], [-0.67, -6.44, 26.04], [-0.61, -4.11, 36.67], [4.21, -5.3, 36.12], [-0.61, -1.6, 35.45], [-2.21, -4.04, 34.36], [-0.61, -2.81, 33.71], [4.21, -6.55, 32.96], [-0.61, -4.08, 31.99], [4.21, -5.27, 31.26], [-0.63, -1.56, 30.54], [-2.21, -3.99, 29.54], [-0.63, -2.79, 28.83], [4.21, -6.6, 27.93], [-0.55, -3.95, 27.05], [4.21, -5.31, 26.23], [-0.53, -1.39, 25.5], [2.6, -4.11, 36.67], [-5.42, -5.3, 36.12], [-3.82, -6.52, 35.45], [1.0, -4.04, 34.36], [2.6, -2.81, 33.71], [1.0, -1.63, 32.96], [2.6, -4.08, 31.99], [-5.42, -5.27, 31.26], [-3.84, -6.49, 30.58], [0.98, -4.01, 29.56], [2.58, -2.82, 28.82], [0.94, -1.6, 28.15], [2.65, -4.14, 27.15], [-5.43, -5.24, 26.42], [-3.76, -6.44, 26.06]], "largest_force_eV_per_A": 0.01}, "run_times": ["structure search with the learned potential PET-MAD and D3 (108 atoms): 196 s on 16 vCPUs (AMD EPYC).", "r²SCAN+rVV10 potentials and edges of a bulk crystal in our DFT code (4 atoms): 12 s on 16 vCPUs (AMD EPYC).", "HSE06 band edges of a bulk crystal in our DFT code (4 atoms): 8 s on 16 vCPUs (AMD EPYC).", "r²SCAN+rVV10 relaxation of a slab in our DFT code, 3 runs (48 to 108 atoms): 80 to 673 s each on 16 vCPUs (Intel Xeon).", "r²SCAN+rVV10 single point of a slab in our DFT code, 3 runs (48 to 108 atoms): 45 to 311 s each on 16 vCPUs (AMD EPYC, Intel Xeon)."]}